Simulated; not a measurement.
{"formula": "Ti4VIr5", "space_group": "Pmmm", "property": "magnetic ground state among collinear orders", "method": {"name": "r²SCAN", "program": "dft", "known_error": "On metals of V to Ni other than oxides and halides in our tests, it told rightly whether a magnet has a net moment or is an antiferromagnet in 82 of 96, made strong magnets' net moments 14% too large on average, and gave moments to 13 of 22 that have no magnetic order. Its competing phases and elements may have used any of our builds. Put on one zero, their energies agreed within 0.13 meV per atom in nine of ten, but about one magnetic run in fifty ended in another state."}, "notes": ["The moments are spins alone, and a site's is that within a sphere whose radius is about 0.4 of its atom's shortest bond.", "A label such as Ti1 counts that element's sites, in the structure's order.", "The values with spin–orbit coupling rest on a further run, with no atom moved and the spins started along c. All the others leave it out.", "Moments that are too large can reverse the polarisation's sign, as they do in iron.", "In our tests r²SCAN made most magnetic metals' net moments too large, a few by over half. A weak moment can be several times too large, and even a large one may not be real."], "caution": "Some of these results are doubtful; see the notes after them.", "values": {"magnetic_order": "ferromagnetic", "kind_of_order_is_decided_in_this_method": false, "net_moment_μB_per_formula_unit": 0.38, "magnetisation_T": 0.03, "site_moments_μB": {"Ti1": -0.18, "V": 0.71}, "spin_polarisation_at_fermi_level_percent": -13, "with_spin_orbit": {"sizes_of_spin_moments_μB": {"Ti": {"from": 0.06, "to": 0.18}, "V": 0.69}, "net_spin_moment_μB_per_formula_unit": 0.45}, "without_it_on_the_same_k_points": {"sizes_of_spin_moments_μB": {"Ti": {"from": 0.06, "to": 0.19}, "V": 0.7}, "net_spin_moment_μB_per_formula_unit": 0.43}, "list_of_orders_from_another_structure_or_filling": [{"order": "spins opposed in none of the V–V pairs at 2.89 Å and all at 17.54 Å (1.0 μB on V)", "energy_meV_per_magnetic_atom": -0.8}, {"order": "parallel spins (0.9 μB on V)", "energy_meV_per_magnetic_atom": 0}, {"order": "spins opposed in none of the V–V pairs at 2.89 Å and half at 17.54 Å (0.9 μB on V)", "energy_meV_per_magnetic_atom": 0.1}, {"order": "spins opposed in 1/4 of the V–V pairs at 2.89 Å and all at 17.54 Å (0.9 μB on V)", "energy_meV_per_magnetic_atom": 2.1}]}, "structure": {"cell": {"a": 2.899, "b": 5.9, "c": 17.086}, "sites": [["Ti", "4u", 0, 0.2288, 0.1974], ["Ti", "4u", 0, 0.2601, 0.3984], ["V", "2m", 0, 0.2848, 0], ["Ir", "1d", 0.5, 0, 0.5], ["Ir", "1h", 0.5, 0.5, 0.5], ["Ir", "2s", 0.5, 0, 0.0846], ["Ir", "2s", 0.5, 0, 0.308], ["Ir", "2t", 0.5, 0.5, 0.1083], ["Ir", "2t", 0.5, 0.5, 0.2901]], "relaxed_in": "r²SCAN", "starting_structure": "a guess, made by putting other elements into a known structure and scaling its cell"}, "ground_state": {"method": "r²SCAN", "program": "dft", "energy_above_hull_meV_per_atom": 46}, "notes_on_the_results": {"notes": ["By their coarse meshes of k-points, the list's energies can be several meV off.", "The runs in the list of orders had another structure, spin state or filling of the orbitals than the ground state, so their energies don't measure the coupling of its spins.", "The polarisation is averaged over about 0.1 eV, and is negative since it favours the minority spin.", "The crystal's relaxation began in space group P4/mmm with 10 atoms in the primitive cell, and didn't keep that symmetry.", "The magnetic order is undecided, since the lowest states are too close to rank with confidence. One of them has opposed spins and no net moment, and the values are for another.", "This is the lowest state found from ten collinear starts. The list's distances and energies, per V, are from rougher runs with fewer k-points, on the structure to which parallel spins first relaxed. With the two compared states relaxed and with the full k-points, the best other state (spins opposed in 1/4 of the pairs at 2.89 Å and all at 17.54 Å) lies 3.5 meV per V higher. The list leaves out further states, from +14.7 up.", "Parallel spins gain 209 meV per V by a distortion that changes the crystal's symmetry, to which an opposed order led, and the comparison allows for that."]}}